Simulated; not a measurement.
{"material": "Fm-3m PbTe(100) on P-4m2 AlInAs₂(100) [zincblende (110)]", "family": "junctions of semiconductors and insulators", "design": {"substrate": "AlInAs2", "film": "PbTe", "fit": 1}, "method": "One abrupt interface between two stoichiometric slabs in vacuum, at 0 K, with the film strained to the substrate. Indices are on the axes of each space group's standard setting. Each crystal was relaxed beforehand in r²SCAN+rVV10 in VASP. The learned potential PET-MAD ranked its faces and endings, and with D3 chose the arrangement, and but for magnetic metals and some other magnets set the film's thinning and inner displacements and each slab's far face, which DFT holds as they are. r²SCAN+rVV10 in our DFT code (PAW, 480 eV, dipole correction) relaxed up to 6 Å on each side of the interface, and the same atoms of each slab alone, for up to three pairs of endings. The values are those of the pair with the highest work of separation less the cost of its two cuts, which is the potential's less what the bare slabs gain in DFT. Band edges are those of the unstrained bulk crystals in HSE06, plus any spin–orbit shift, lined up by the atoms' potentials in each slab's middle, and followed to the interface along any field there. The spin–orbit shifts of PbTe are HSE06's own, on that build. They're how far the whole zone's edges move, against the mean potential, when the coupling is turned on. The spin–orbit shifts of AlInAs₂ are from r²SCAN in VASP.", "check_against_measurements": {"summary": "The valence offsets were compared with published measurements on 103 pairs, whatever face was measured, and the conduction offsets on 40, many of them derived from measured gaps. They were 0.91 and 0.93 eV off (root mean square). Half of the valence offsets were within 0.38 eV, but 19 missed by over 1 eV, and the worst by 3.9 eV. Sorted afterwards, those with a face that is said to be made neutral by a partly filled plane, or with a warning of a field, did no better than predicting no change, and those with a gap of over 6 eV were about 1.2 eV off. The work and the dipole are unchecked. About a fifth of the library was added after this comparison: most of its magnets, ordered alloys and semimetals, every crystal of over 24 atoms, and those with Pr, Nd or a noble gas.", "properties": {"valence offset": {"bar": "missed, with a mean error in a change of 0.92 eV, against a bar of 0.35 and 1.76 for predicting no change", "least_change_taken_as_resolved": "0.95 eV"}, "conduction offset": {"bar": "missed, with a mean error in a change of 0.70 eV, against a bar of 0.35 and 1.42 for predicting no change", "least_change_taken_as_resolved": "0.95 eV"}}}, "known_limit": "Our DFT code often warns that a k-mesh, which is shifted off Γ, lacks the crystal's symmetry. For 107 bulk crystals with that warning, the HSE06 gaps were within 0.1 eV of VASP's. Its effect on the slabs is untested.", "warnings": ["Under this face, AlInAs₂'s ordered cell has planes with unlike shares of In and Al, where a random alloy's are alike. So its bare levels and the values belong to this ordering and ending, and needn't be the alloy's.", "AlInAs₂ is a small ordered cell, which stands for a crystal whose mixed atoms are usually disordered. Its gap and band edges may differ from a random one's by a few tenths of an eV.", "Nothing tests how far the two crystals would react in time, or whether this interface could be grown. Other faces, endings or oxygen contents can give very different values."], "caution": "Some of these results are doubtful; see the notes after them.", "substrate": {"formula": "AlInAs2", "space_group": "P-4m2", "lattice_lengths_A": [4.14, 4.14, 5.898], "face": "(100)", "cells_in_the_ending": 1, "outer_planes_before_relaxing": "AlAs, InAs at 2.1 Å", "on_the_relaxed_bare_face": "each element's outermost atom lies at a depth of 0.0 Å for As, 0.8 Å for Al and 2.2 Å for In", "hse06_gap_eV": 1.4, "r2scan_rvv10_gap_without_spin_orbit_coupling_eV": 1.22, "spin_orbit_coupling_included": true, "bare_ionisation_energy_eV": 5.45, "bare_electron_affinity_eV": 4.05}, "film": {"formula": "PbTe", "space_group": "Fm-3m", "lattice_lengths_A": [6.508, 6.508, 6.508], "face": "(100)", "cells_in_the_ending": 1, "outer_planes_before_relaxing": "PbTe, PbTe at 3.3 Å", "on_the_relaxed_bare_face": "each element's outermost atom lies at a depth of 0.0 Å for Te and 0.2 Å for Pb", "note": "The lattice lengths are the unstrained crystal's, and the bare levels the strained film's.", "hse06_gap_eV": 0.2, "r2scan_rvv10_gap_without_spin_orbit_coupling_eV": 1.03, "spin_orbit_coupling_included": true, "bare_ionisation_energy_eV": 4.64, "bare_electron_affinity_eV": 4.44}, "fit": "6 cells of PbTe(100) on 5 of AlInAs₂(100), with [01-3] along [02-1], in 122.1 Å² and 204 atoms; the film is strained by +0.6% and −4.5% in the plane and +0.3% along its normal", "values": {"valence_offset_eV": 0.11, "conduction_offset_eV": -1.09, "work_of_separation_J_per_m2": 0.54, "shortest_distance_across_A": 2.65, "interface_dipole_eV": -0.7, "alignment": "between types I and II, as the two valence edges are nearly level"}, "standard_errors": {}, "definitions": {"valence_offset_eV": "The film's valence edge less the substrate's.", "conduction_offset_eV": "The film's conduction edge less the substrate's.", "work_of_separation_J_per_m2": "The energy to part the interface into two relaxed slabs, with the film still strained.", "shortest_distance_across_A": "The shortest distance between an atom of the substrate and one of the film.", "interface_dipole_eV": "How far joining raises the film's levels against the substrate's, from where a common vacuum level puts them."}, "search": ["the learned potential PET-MAD, with D3's dispersion, relaxed 32 placings of 2 pairs of endings, and has a work of separation of 0.58 J/m² for this one", "AlInAs₂ ends, before relaxing and in one cell of its face, in AlAs, InAs at 2.1 Å", "PbTe ends, before relaxing and in one cell of its face, in PbTe, PbTe at 3.3 Å", "AlInAs₂'s indices are on its ordered cell's axes, and its (100) is the (110) face of its parent zincblende"], "other_endings": ["in the same DFT with AlInAs₂ ending in InAs, AlAs at 2.1 Å, which ranks 0.13 J/m² behind: valence offset +0.28 eV, conduction offset −0.92 eV, dipole −0.41 eV and work of separation 0.42 J/m², with a bare ionisation energy of 5.33 eV for AlInAs₂ and Pb–As nearest across (its joined cell's furthest atom, of Pb, moved 1.39 Å; less sure, for a rearranged joined cell)"], "bonding": "shortest distance across 2.65 Å (Te–Al, the film's atom first); contacts within 1.17 times their covalent radii and 0.7 Å of both atoms' shortest: Te–Al 3.3 per nm² at 2.65–2.70 Å, Pb–As 4.1 per nm² at 2.82–3.04 Å, Pb–Al 0.8 per nm² at 2.87 Å", "structure": {"cell_A": [[-8.28, 5.898, 0.0], [-4.14, -11.796, 0.0], [0.0, 0.0, 60.48]], "symbols": "In As Al As In As Al As In As Al As In As Al As In As Al As In As Al As In As Al As In As Al As In As Al As In As Al As In As Al As In As Al As In As Al As In As Al As In As Al As In As Al As In As Al As In As Al As In As Al As In As Al As In As Al As In As Al As In As Al As In As Al As In As Al As In As Al As In As Al As In As Al As In As Al As In As Al As Pb Te Pb Te Pb Te Pb Te Pb Te Pb Te Pb Te Pb Te Pb Te Pb Te Pb Te Pb Te Pb Te Pb Te Pb Te Pb Te Pb Te Pb Te Pb Te Pb Te Pb Te Pb Te Pb Te Pb Te Pb Te Pb Te Pb Te Pb Te Pb Te Pb Te Pb Te Pb Te Pb Te Pb Te Pb Te Pb Te Pb Te Pb Te Pb Te Pb Te Pb Te Pb Te", "substrate_atoms": 120, "positions_from_the_learned_potential_A": [[-8.28, -6.34, 8.01], [-6.21, -1.82, 7.36], [-6.21, -2.95, 9.54], [-8.28, -4.3, 9.6], [-8.28, -5.91, 11.7], [-6.21, -1.63, 11.66], [-6.21, -2.95, 13.75], [-8.28, -4.3, 13.75], [-8.28, -5.9, 15.82], [-6.21, -1.6, 15.82], [-6.21, -2.95, 17.89], [-8.28, -4.3, 17.89], [-8.28, -5.9, 19.96], [-6.21, -1.6, 19.96], [-6.21, -2.95, 22.03], [-8.28, -4.3, 22.03], [-8.28, -5.9, 24.1], [-6.21, -1.6, 24.1], [-6.2, -2.96, 26.16], [-8.27, -4.29, 26.17], [-8.28, -5.86, 28.26], [-6.19, -1.66, 28.27], [-6.16, -3.08, 30.3], [-8.29, -4.33, 30.39], [-8.28, -0.44, 8.01], [-6.21, 4.08, 7.36], [-6.21, 2.95, 9.54], [-8.28, 1.6, 9.6], [-8.28, -0.01, 11.7], [-6.21, 4.27, 11.66], [-6.21, 2.95, 13.75], [-8.28, 1.6, 13.75], [-8.28, 0.0, 15.82], [-6.21, 4.3, 15.82], [-6.21, 2.95, 17.89], [-8.28, 1.6, 17.89], [-8.28, 0.0, 19.96], [-6.21, 4.3, 19.96], [-6.21, 2.95, 22.03], [-8.28, 1.6, 22.03], [-8.28, 0.0, 24.1], [-6.21, 4.3, 24.1], [-6.21, 2.95, 26.14], [-8.27, 1.6, 26.18], [-8.22, -0.02, 28.25], [-6.21, 4.35, 28.16], [-6.22, 3.01, 30.18], [-8.23, 1.58, 30.35], [-4.14, -6.34, 8.01], [-2.07, -1.82, 7.36], [-2.07, -2.95, 9.54], [-4.14, -4.3, 9.6], [-4.14, -5.91, 11.7], [-2.07, -1.63, 11.66], [-2.07, -2.95, 13.75], [-4.14, -4.3, 13.75], [-4.14, -5.9, 15.82], [-2.07, -1.6, 15.82], [-2.07, -2.95, 17.89], [-4.14, -4.3, 17.89], [-4.14, -5.9, 19.96], [-2.07, -1.6, 19.96], [-2.07, -2.95, 22.03], [-4.14, -4.3, 22.03], [-4.14, -5.9, 24.1], [-2.07, -1.6, 24.1], [-2.06, -2.96, 26.12], [-4.13, -4.31, 26.18], [-4.14, -6.01, 28.18], [-2.07, -1.54, 28.14], [-2.07, -3.24, 29.84], [-4.11, -4.5, 30.31], [-4.14, -0.44, 8.01], [-6.21, -7.72, 7.36], [-6.21, -8.85, 9.54], [-4.14, 1.6, 9.6], [-4.14, -0.01, 11.7], [-6.21, -7.53, 11.66], [-6.21, -8.85, 13.75], [-4.14, 1.6, 13.75], [-4.14, 0.0, 15.82], [-6.21, -7.5, 15.82], [-6.21, -8.85, 17.89], [-4.14, 1.6, 17.89], [-4.14, 0.0, 19.96], [-6.21, -7.5, 19.96], [-6.21, -8.85, 22.03], [-4.14, 1.6, 22.03], [-4.14, 0.0, 24.1], [-6.21, -7.5, 24.1], [-6.23, -8.87, 26.14], [-4.16, 1.58, 26.2], [-4.2, 0.02, 28.33], [-6.26, -7.5, 28.19], [-6.32, -8.86, 30.21], [-4.21, 1.57, 30.47], [-8.28, 5.46, 8.01], [-10.35, -1.82, 7.36], [-10.35, -2.95, 9.54], [-4.14, -10.2, 9.6], [-8.28, 5.88, 11.7], [-10.35, -1.63, 11.66], [-10.35, -2.95, 13.75], [-4.14, -10.2, 13.75], [0.0, 0.0, 15.82], [-10.35, -1.6, 15.82], [-10.35, -2.95, 17.89], [-4.14, -10.2, 17.89], [0.0, 0.0, 19.96], [-10.35, -1.6, 19.96], [-10.35, -2.95, 22.03], [-4.14, -10.2, 22.03], [0.0, 0.0, 24.1], [-10.35, -1.6, 24.1], [-10.34, -2.98, 26.13], [-4.15, -10.2, 26.19], [-12.4, -5.84, 28.32], [-10.29, -1.59, 28.15], [-10.31, -2.89, 30.2], [-4.16, -10.06, 30.36], [-8.59, 0.39, 52.93], [-3.41, -4.52, 53.12], [-3.41, -4.53, 49.97], [-8.59, 0.39, 49.84], [-8.59, 0.39, 46.57], [-3.42, -4.52, 46.57], [-3.42, -4.52, 43.31], [-8.59, 0.39, 43.31], [-8.59, 0.39, 40.05], [-3.42, -4.52, 40.05], [-3.3, -4.46, 36.8], [-8.56, 0.36, 36.92], [-7.96, 0.49, 32.94], [-1.85, -3.55, 33.99], [-10.66, -5.51, 52.93], [-5.48, -10.42, 53.12], [-5.48, -10.42, 49.97], [-10.66, -5.51, 49.84], [-10.66, -5.51, 46.57], [-5.49, -10.42, 46.57], [-5.49, -10.42, 43.31], [-10.66, -5.51, 43.31], [-10.66, -5.51, 40.05], [-5.49, -10.42, 40.05], [-5.45, -10.38, 36.92], [-10.69, -5.51, 36.81], [-11.85, -4.58, 33.05], [-2.04, 0.33, 34.02], [-4.45, -7.47, 52.93], [-7.55, -6.49, 53.12], [-7.55, -6.49, 49.97], [-4.45, -7.47, 49.84], [-4.45, -7.47, 46.57], [-7.56, -6.49, 46.57], [-7.56, -6.49, 43.31], [-4.45, -7.47, 43.31], [-4.45, -7.47, 40.05], [-7.56, -6.49, 40.05], [-7.48, -6.49, 36.94], [-4.45, -7.44, 36.8], [-4.05, -5.46, 33.01], [-6.41, -7.68, 32.63], [-6.52, -3.54, 52.93], [-9.62, -2.56, 53.12], [-9.62, -2.56, 49.97], [-6.52, -3.54, 49.84], [-6.52, -3.54, 46.57], [-9.63, -2.56, 46.57], [-9.63, -2.56, 43.31], [-6.52, -3.54, 43.31], [-6.52, -3.54, 40.05], [-9.63, -2.56, 40.05], [-9.59, -2.58, 36.9], [-6.52, -3.54, 36.85], [-8.38, -5.42, 32.97], [-10.12, -1.64, 32.57], [-2.38, -1.57, 52.93], [-5.48, -0.59, 53.12], [-5.48, -0.59, 49.97], [-2.38, -1.58, 49.84], [-2.38, -1.57, 46.57], [-5.49, -0.59, 46.57], [-5.49, -0.59, 43.31], [-2.38, -1.57, 43.31], [-2.38, -1.57, 40.05], [-5.49, -0.59, 40.05], [-5.46, -0.62, 36.94], [-2.42, -1.53, 37.12], [-2.96, -1.6, 32.05], [-5.79, -2.1, 32.73], [-4.45, 2.36, 52.93], [-7.55, 3.34, 53.12], [-7.55, 3.34, 49.97], [-4.45, 2.36, 49.84], [-4.45, 2.36, 46.57], [-7.56, 3.34, 46.57], [-7.56, 3.34, 43.31], [-4.45, 2.36, 43.31], [-4.45, 2.36, 40.05], [-7.56, 3.34, 40.05], [-7.61, 3.35, 36.87], [-4.51, 2.38, 36.81], [-4.42, 2.05, 33.39], [-6.56, 4.4, 32.47]], "relaxed_positions_A": [[-8.28, -6.34, 8.01], [-6.21, -1.82, 7.36], [-6.21, -2.95, 9.54], [-8.28, -4.3, 9.6], [-8.28, -5.91, 11.7], [-6.21, -1.63, 11.66], [-6.21, -2.95, 13.75], [-8.28, -4.3, 13.75], [-8.28, -5.9, 15.82], [-6.21, -1.6, 15.82], [-6.21, -2.95, 17.89], [-8.28, -4.3, 17.89], [-8.28, -5.9, 19.96], [-6.21, -1.6, 19.96], [-6.21, -2.95, 22.03], [-8.28, -4.3, 22.03], [-8.28, -5.9, 24.1], [-6.21, -1.6, 24.1], [-6.2, -2.95, 26.17], [-8.26, -4.3, 26.17], [-8.27, -5.86, 28.28], [-6.19, -1.65, 28.27], [-6.15, -3.07, 30.31], [-8.29, -4.32, 30.39], [-8.28, -0.44, 8.01], [-6.21, 4.08, 7.36], [-6.21, 2.95, 9.54], [-8.28, 1.6, 9.6], [-8.28, -0.01, 11.7], [-6.21, 4.27, 11.66], [-6.21, 2.95, 13.75], [-8.28, 1.6, 13.75], [-8.28, 0.0, 15.82], [-6.21, 4.3, 15.82], [-6.21, 2.95, 17.89], [-8.28, 1.6, 17.89], [-8.28, 0.0, 19.96], [-6.21, 4.3, 19.96], [-6.21, 2.95, 22.03], [-8.28, 1.6, 22.03], [-8.28, 0.0, 24.1], [-6.21, 4.3, 24.1], [-6.21, 2.95, 26.15], [-8.27, 1.59, 26.18], [-8.22, -0.01, 28.27], [-6.21, 4.36, 28.16], [-6.21, 3.0, 30.18], [-8.24, 1.6, 30.35], [-4.14, -6.34, 8.01], [-2.07, -1.82, 7.36], [-2.07, -2.95, 9.54], [-4.14, -4.3, 9.6], [-4.14, -5.91, 11.7], [-2.07, -1.63, 11.66], [-2.07, -2.95, 13.75], [-4.14, -4.3, 13.75], [-4.14, -5.9, 15.82], [-2.07, -1.6, 15.82], [-2.07, -2.95, 17.89], [-4.14, -4.3, 17.89], [-4.14, -5.9, 19.96], [-2.07, -1.6, 19.96], [-2.07, -2.95, 22.03], [-4.14, -4.3, 22.03], [-4.14, -5.9, 24.1], [-2.07, -1.6, 24.1], [-2.06, -2.96, 26.13], [-4.13, -4.31, 26.18], [-4.13, -6.0, 28.2], [-2.07, -1.53, 28.13], [-2.08, -3.23, 29.85], [-4.11, -4.48, 30.31], [-4.14, -0.44, 8.01], [-6.21, -7.72, 7.36], [-6.21, -8.85, 9.54], [-4.14, 1.6, 9.6], [-4.14, -0.01, 11.7], [-6.21, -7.53, 11.66], [-6.21, -8.85, 13.75], [-4.14, 1.6, 13.75], [-4.14, 0.0, 15.82], [-6.21, -7.5, 15.82], [-6.21, -8.85, 17.89], [-4.14, 1.6, 17.89], [-4.14, 0.0, 19.96], [-6.21, -7.5, 19.96], [-6.21, -8.85, 22.03], [-4.14, 1.6, 22.03], [-4.14, 0.0, 24.1], [-6.21, -7.5, 24.1], [-6.23, -8.86, 26.16], [-4.16, 1.58, 26.2], [-4.2, 0.03, 28.33], [-6.25, -7.51, 28.21], [-6.33, -8.88, 30.25], [-4.21, 1.55, 30.48], [-8.28, 5.46, 8.01], [-10.35, -1.82, 7.36], [-10.35, -2.95, 9.54], [-4.14, -10.2, 9.6], [-8.28, 5.88, 11.7], [-10.35, -1.63, 11.66], [-10.35, -2.95, 13.75], [-4.14, -10.2, 13.75], [0.0, 0.0, 15.82], [-10.35, -1.6, 15.82], [-10.35, -2.95, 17.89], [-4.14, -10.2, 17.89], [0.0, 0.0, 19.96], [-10.35, -1.6, 19.96], [-10.35, -2.95, 22.03], [-4.14, -10.2, 22.03], [0.0, 0.0, 24.1], [-10.35, -1.6, 24.1], [-10.34, -2.98, 26.14], [-4.15, -10.2, 26.19], [-12.4, -5.84, 28.34], [-10.29, -1.59, 28.15], [-10.32, -2.89, 30.21], [-4.16, -10.07, 30.37], [-8.59, 0.37, 52.94], [-3.42, -4.54, 53.13], [-3.42, -4.55, 49.98], [-8.6, 0.37, 49.85], [-8.6, 0.37, 46.58], [-3.43, -4.54, 46.58], [-3.43, -4.54, 43.32], [-8.6, 0.37, 43.32], [-8.6, 0.37, 40.06], [-3.43, -4.54, 40.06], [-3.32, -4.49, 36.86], [-8.55, 0.34, 36.86], [-7.98, 0.47, 32.95], [-1.85, -3.56, 33.99], [-10.66, -5.53, 52.94], [-5.49, -10.44, 53.13], [-5.49, -10.44, 49.98], [-10.67, -5.53, 49.85], [-10.67, -5.53, 46.58], [-5.5, -10.44, 46.58], [-5.5, -10.44, 43.32], [-10.67, -5.53, 43.32], [-10.67, -5.53, 40.06], [-5.5, -10.44, 40.06], [-5.44, -10.39, 36.96], [-10.68, -5.53, 36.74], [-11.86, -4.59, 33.1], [-2.05, 0.33, 34.01], [-4.45, -7.49, 52.94], [-7.56, -6.51, 53.13], [-7.56, -6.51, 49.98], [-4.46, -7.49, 49.85], [-4.46, -7.49, 46.58], [-7.57, -6.51, 46.58], [-7.57, -6.51, 43.32], [-4.46, -7.49, 43.32], [-4.46, -7.49, 40.06], [-7.57, -6.51, 40.06], [-7.49, -6.49, 36.95], [-4.44, -7.46, 36.73], [-4.07, -5.41, 33.04], [-6.42, -7.71, 32.66], [-6.52, -3.56, 52.94], [-9.63, -2.58, 53.13], [-9.63, -2.58, 49.98], [-6.53, -3.56, 49.85], [-6.53, -3.56, 46.58], [-9.64, -2.58, 46.58], [-9.64, -2.58, 43.32], [-6.53, -3.56, 43.32], [-6.53, -3.56, 40.06], [-9.64, -2.58, 40.06], [-9.6, -2.59, 36.93], [-6.52, -3.56, 36.79], [-8.38, -5.42, 32.99], [-10.14, -1.65, 32.58], [-2.38, -1.59, 52.94], [-5.49, -0.61, 53.13], [-5.49, -0.61, 49.98], [-2.39, -1.6, 49.85], [-2.39, -1.59, 46.58], [-5.5, -0.61, 46.58], [-5.5, -0.61, 43.32], [-2.39, -1.59, 43.32], [-2.39, -1.59, 40.06], [-5.5, -0.61, 40.06], [-5.47, -0.64, 36.96], [-2.43, -1.55, 37.09], [-2.94, -1.57, 32.04], [-5.77, -2.11, 32.75], [-4.45, 2.34, 52.94], [-7.56, 3.32, 53.13], [-7.56, 3.32, 49.98], [-4.46, 2.34, 49.85], [-4.46, 2.34, 46.58], [-7.57, 3.32, 46.58], [-7.57, 3.32, 43.32], [-4.46, 2.34, 43.32], [-4.46, 2.34, 40.06], [-7.57, 3.32, 40.06], [-7.63, 3.35, 36.9], [-4.51, 2.38, 36.78], [-4.44, 2.05, 33.47], [-6.53, 4.4, 32.47]], "largest_force_eV_per_A": 0.063}, "notes_on_the_results": {"warnings": ["Spin–orbit coupling may close or invert PbTe's gap, so its edges may be out by a few tenths of an eV.", "The joined cell has rearranged, moving an atom of Pb in PbTe by 2.7 Å, and another search could end elsewhere.", "The crystals have begun to react or mix, and the values include that. These atoms have lost at least half of their shortest bonds to their own crystal, and are bonded to the other: 1 Pb of PbTe (from Te to As).", "The comparison with measurements had no search of the whole zone, and took every spin–orbit shift from r²SCAN, so it doesn't test how the edges of PbTe are found here."]}, "run_times": ["structure search with the learned potential PET-MAD and D3 (204 atoms): 329 s on 16 vCPUs (AMD EPYC).", "r²SCAN+rVV10 potentials and edges of a bulk crystal in our DFT code, 2 runs (2 to 4 atoms): 4 to 8 s each on 16 vCPUs (AMD EPYC, Intel Xeon).", "HSE06 band edges of a bulk crystal in our DFT code, 2 runs (2 to 4 atoms): 7 s each on 16 vCPUs (AMD EPYC).", "r²SCAN+rVV10 relaxation of a slab in our DFT code, 5 runs (84 to 204 atoms): 110 to 2,016 s each on 16 vCPUs (AMD EPYC, Intel Xeon).", "r²SCAN+rVV10 single point of a slab in our DFT code, 5 runs (84 to 204 atoms): 87 to 503 s each on 16 vCPUs (AMD EPYC, Intel Xeon).", "HSE06 band edges of AlInAs₂, at listed points and over the zone, in our DFT code (4 atoms): 10 s on 16 vCPUs (AMD EPYC).", "HSE06 band edges of PbTe, at listed points and over the zone, in our DFT code (2 atoms): 8 s on 16 vCPUs (AMD EPYC).", "HSE06 band edges of PbTe over the zone, without and with spin–orbit coupling, each started from r²SCAN, in our DFT code (2 atoms): 23 s on 16 vCPUs (Intel Xeon)."]}